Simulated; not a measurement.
{"title": "Ordered monolayers of R–COOH (R = dodecyl) on bare rutile GeO₂(110)", "method": "Plane-wave PAW DFT in VASP 6.6.1, at 0 K with no vibrations. rev-vdW-DF2 relaxed the structures, and r²SCAN+rVV10, optB88-vdW and BEEF-vdW are single points on those. The three vdW-DFs use VASP's recommended PAW datasets at 500 eV, and r²SCAN+rVV10 harder ones at 600 eV. The single points have real-space projectors, a dipole correction and on a metal a finer mesh of k-points than the relaxations. Smearing is Gaussian, of 0.15 eV on a metal and otherwise 0.03, and energies are extrapolated to none. At each density, rigid molecules with extended chains were packed from random starts, the learned potential PET-MAD-S with D3 relaxed and varied the best of those, and DFT relaxed the lowest few. The free molecule is the lowest of up to four conformers, with its chain extended. A second search on the potential began from the lowest arrangements of the heads and their protons that it had found with ethyl tails.", "known_errors": "This kind of calculation missed our marks against measured monolayers, each of which was compared at its measured density, or else at the one with the lowest energy per molecule. For 33 layers the change of work function was off by 0.5 to 0.6 eV (69 to 87%, by the functional), mostly too negative, which is about as poor as guessing one value. Only 8 of those were measured from a clean face, and there rev-vdW-DF2 was off by 0.4 eV (56%). The tilts of 22 were off by 23° (109%), mostly too large. The thicknesses of 13 were off by 18%, and the densities of 18 by 19%, both mostly too small. The energies are unchecked. A second, harder search of 55 random layers found a packing over 0.1 eV lower for 3 of them, by up to 0.3 eV (16%). It moved their changes of work function, which depend strongly on the packing, by about 0.14 eV (12%) on average, and by up to 1.6 eV. Finer k-points moved 16 layers' energies by at most 0.02 eV (0.3% on average). The layer is a perfect crystal with at most three molecules in its cell, on a flat face. So small a cell can space the heads unevenly, which overstates a layer's crowding. A real layer has disordered chains, domains and pinholes, and may rebuild the face, as thiolates do on Cu, Ag and Au by binding adatoms. The search started from the stated form of the head, with acidic protons free to move, so another form may be lower. No barrier to forming the layer, or to its falling apart, was calculated. The energies leave out the entropy that a gas loses on binding, and any solvent, so they don't by themselves say which density forms. ", "face": {"name": "bare rutile GeO₂(110)", "made": "The slab was cut from the bulk crystal, with 4 trilayers, of which the lowest 2 are held. Its back is bare and relaxed. It keeps the lattice constants of r²SCAN+rVV10, and was relaxed again in each layer's own cell.", "caveat": "Binding on this face changes with the number of layers. On the bare slab, split water is bound about 0.1 eV (7%) more weakly than with five or six."}, "molecule": {"formula": "C₁₃H₂₆O₂", "smiles": "OC(=O)CCCCCCCCCCCC", "R": "dodecyl"}, "equation": "R–COOH → RCOO* + H*", "notation": "* marks what is on the face, and a negative energy is downhill from the clean face and the gas. The H* is on one of the face's anions. A tilt is from the face's normal, and the thickness runs from the clean face's highest atom to each molecule's highest, both other than H, and is averaged over the cell's molecules. The change of work function is that of the vacuum level over the face, against that under the slab. It leaves out band bending.", "layers": [{"molecules_per_nm²": 4.2, "area_per_molecule_Å²": 23.8, "molecules_in_the_cell": 3, "k_points": "2×2", "energy_of_the_equation_per_molecule_eV": {"rev-vdW-DF2": -2.66, "r²SCAN+rVV10": -2.97, "optB88-vdW": -3.18, "BEEF-vdW": -1.85}, "energy_per_area_in_rev-vdW-DF2_eV_per_nm²": -11.2, "change_of_work_function_eV": {"rev-vdW-DF2": -2.49, "r²SCAN+rVV10": -2.56, "optB88-vdW": -2.49, "BEEF-vdW": -2.44}, "tilt_of_each_tail_degrees": [46, 45, 46], "thickness_Å": 12.2, "gauche_bonds_within_the_cell's_tails": 0, "each_molecule's_bonds_to_the_face_Å": ["O–Ge 2.00", "O–Ge 2.08", "O–Ge 1.99, O–Ge 2.00"], "packings_relaxed_with_the_potential": 473, "DFT's_other_packings_above_it_eV_per_molecule": [0.04, 0.13], "notes_on_the_results": {"doubts": ["Protons moved as it relaxed. In each cell the molecules have given 2 to the face, where by the equation they give 3. The values are of the relaxed structure."]}}, {"molecules_per_nm²": 3.74, "area_per_molecule_Å²": 26.8, "molecules_in_the_cell": 2, "k_points": "2×3", "energy_of_the_equation_per_molecule_eV": {"rev-vdW-DF2": -2.87, "r²SCAN+rVV10": -3.17, "optB88-vdW": -3.38, "BEEF-vdW": -2.31}, "energy_per_area_in_rev-vdW-DF2_eV_per_nm²": -10.7, "change_of_work_function_eV": {"rev-vdW-DF2": -2.5, "r²SCAN+rVV10": -2.57, "optB88-vdW": -2.49, "BEEF-vdW": -2.43}, "tilt_of_each_tail_degrees": [48, 49], "thickness_Å": 11.7, "gauche_bonds_within_the_cell's_tails": 0, "each_molecule's_bonds_to_the_face_Å": ["O–Ge 1.99, O–Ge 2.00", "O–Ge 2.05"], "packings_relaxed_with_the_potential": 479, "DFT's_other_packings_above_it_eV_per_molecule": [0.0, 0.05]}, {"molecules_per_nm²": 2.8, "area_per_molecule_Å²": 35.7, "molecules_in_the_cell": 1, "k_points": "3×3", "energy_of_the_equation_per_molecule_eV": {"rev-vdW-DF2": -2.84, "r²SCAN+rVV10": -3.22, "optB88-vdW": -3.31, "BEEF-vdW": -2.31}, "energy_per_area_in_rev-vdW-DF2_eV_per_nm²": -8.0, "change_of_work_function_eV": {"rev-vdW-DF2": -2.59, "r²SCAN+rVV10": -2.68, "optB88-vdW": -2.59, "BEEF-vdW": -2.53}, "tilt_of_each_tail_degrees": [60], "thickness_Å": 9.8, "gauche_bonds_within_the_cell's_tails": 0, "each_molecule's_bonds_to_the_face_Å": ["O–Ge 1.97, O–Ge 2.07"], "packings_relaxed_with_the_potential": 235, "DFT's_other_packings_above_it_eV_per_molecule": [0.02, 0.03]}], "between_the_densities": {"molecules_per_nm²_with_the_lowest_energy_per_molecule": {"rev-vdW-DF2": 3.74, "r²SCAN+rVV10": 2.8, "optB88-vdW": 3.74, "BEEF-vdW": 3.74}, "one_density_is_within_0.05_eV_of_the_lowest_in_every_method": true, "energy_of_each_added_molecule_eV": {"from 2.80 to 3.74 per nm²": {"rev-vdW-DF2": -3.0, "r²SCAN+rVV10": -3.0, "optB88-vdW": -3.6, "BEEF-vdW": -2.3}, "from 3.74 to 4.20 per nm²": {"rev-vdW-DF2": -1.0, "r²SCAN+rVV10": -1.3, "optB88-vdW": -1.6, "BEEF-vdW": 1.8}}, "note": "An added molecule's energy is a small difference between two layers, which magnifies their errors several times."}, "structure_of_one_layer": {"molecules_per_nm²": 4.2, "cell_Å": [[1.008, 8.402, 0.0], [-8.294, 1.68, 0.0], [0.0, 0.0, 48.0]], "atoms_Å": ["O -5.47 7.56 1.00 held", "Ge -3.64 5.04 2.46 held", "Ge -4.30 8.40 2.07 held", "O -3.16 6.82 2.16 held", "O -6.46 1.58 2.16 held", "O -5.47 7.56 3.44 held", "O -3.65 5.04 4.26 held", "Ge -5.47 7.56 5.28 held", "Ge -4.81 4.20 5.51 held", "O -5.02 9.39 5.39 held", "O -3.59 7.41 5.39 held", "O -3.65 5.04 6.68 held", "O -5.48 7.58 7.30", "Ge -3.65 5.05 8.63", "Ge -4.31 8.41 8.51", "O -3.19 6.87 8.54", "O -6.43 1.55 8.60", "O -5.45 7.56 9.76", "O -3.65 5.09 10.49", "Ge -5.50 7.58 11.68", "Ge -4.79 4.27 11.78", "O -5.06 9.40 11.69", "O -3.63 7.48 11.87", "O -3.69 5.07 12.97", "O 0.50 4.20 1.00 held", "Ge -5.97 3.36 2.46 held", "Ge -6.63 6.72 2.07 held", "O -5.48 5.14 2.16 held", "O 0.52 6.62 2.16 held", "O 0.50 4.20 3.44 held", "O -5.97 3.36 4.26 held", "Ge 0.50 4.20 5.28 held", "Ge -7.13 2.52 5.51 held", "O -7.34 7.71 5.39 held", "O -5.92 5.73 5.39 held", "O -5.97 3.36 6.68 held", "O 0.49 4.21 7.29", "Ge -5.98 3.37 8.64", "Ge -6.63 6.73 8.51", "O -5.52 5.18 8.55", "O 0.54 6.59 8.60", "O 0.49 4.19 9.75", "O -5.99 3.40 10.54", "Ge 0.49 4.24 11.66", "Ge -7.17 2.54 11.73", "O -7.37 7.75 11.59", "O -5.95 5.75 11.64", "O -5.98 3.37 13.03", "O -4.15 0.84 1.00 held", "Ge -1.32 6.72 2.46 held", "Ge -2.99 1.68 2.07 held", "O -0.83 8.50 2.16 held", "O -4.13 3.26 2.16 held", "O -3.14 9.24 3.44 held", "O -1.32 6.72 4.26 held", "Ge -3.14 9.24 5.28 held", "Ge -2.48 5.88 5.51 held", "O -3.70 2.67 5.39 held", "O -2.27 0.69 5.39 held", "O -1.32 6.72 6.68 held", "O -4.16 0.86 7.31", "Ge -1.33 6.73 8.64", "Ge -2.99 1.69 8.54", "O -0.87 8.54 8.56", "O -4.11 3.23 8.60", "O -4.14 0.83 9.79", "O -1.39 6.78 10.55", "Ge -4.19 0.88 11.70", "Ge -2.54 5.88 11.83", "O -3.71 2.69 11.69", "O -2.32 0.74 11.89", "O -1.29 6.70 13.01", "O -1.82 2.52 1.00 held", "Ge -0.00 -0.00 2.46 held", "Ge -0.66 3.36 2.07 held", "O -7.81 3.46 2.16 held", "O -1.81 4.94 2.16 held", "O -1.82 2.52 3.44 held", "O -0.00 -0.00 4.26 held", "Ge -1.82 2.52 5.28 held", "Ge -0.16 7.56 5.51 held", "O -1.38 4.35 5.39 held", "O 0.05 2.37 5.39 held", "O 1.01 8.40 6.68 held", "O -1.84 2.53 7.31", "Ge -0.01 0.01 8.61", "Ge -0.67 3.37 8.52", "O -7.84 3.51 8.55", "O -1.78 4.91 8.58", "O -1.81 2.51 9.80", "O -0.07 0.08 10.50", "Ge -1.84 2.56 11.74", "Ge -0.18 7.59 11.75", "O -1.36 4.37 11.73", "O 0.04 2.42 11.84", "O 0.01 -0.02 12.95", "O 0.54 9.84 14.79", "C -0.32 10.78 14.74", "O -0.96 11.17 13.72", "C -0.63 11.41 16.07", "C -1.17 12.84 16.12", "C -1.46 13.19 17.58", "C -1.97 14.60 17.84", "C -2.21 14.84 19.33", "C -2.72 16.24 19.67", "C -2.93 16.46 21.17", "C -3.44 17.86 21.51", "C -3.62 18.08 23.01", "C -4.13 19.47 23.36", "C -4.29 19.69 24.87", "C -4.81 21.08 25.22", "H -1.36 10.73 16.55", "H 0.27 11.32 16.69", "H -0.44 13.54 15.68", "H -2.07 12.94 15.48", "H -0.54 13.03 18.17", "H -2.19 12.46 17.98", "H -2.91 14.76 17.28", "H -1.26 15.34 17.44", "H -2.92 14.09 19.72", "H -1.26 14.65 19.88", "H -3.67 16.43 19.13", "H -2.00 16.99 19.29", "H -1.97 16.27 21.70", "H -3.63 15.70 21.55", "H -2.74 18.61 21.10", "H -4.40 18.03 20.99", "H -2.65 17.90 23.52", "H -4.31 17.32 23.41", "H -3.44 20.24 22.95", "H -5.10 19.65 22.86", "H -4.96 18.92 25.28", "H -3.31 19.52 25.36", "H -4.92 21.21 26.31", "H -5.80 21.26 24.76", "H -4.13 21.86 24.85", "O -3.33 -0.36 14.83", "C -4.15 0.59 14.80", "O -4.51 1.22 13.73", "C -4.77 1.00 16.12", "C -5.34 2.41 16.30", "C -5.61 2.67 17.79", "C -6.17 4.06 18.12", "C -6.37 4.29 19.62", "C -6.91 5.67 19.97", "C -7.09 5.91 21.47", "C -7.62 7.30 21.82", "C -7.79 7.53 23.32", "C -8.32 8.92 23.67", "C -8.48 9.15 25.18", "C -9.03 10.53 25.52", "H -5.55 0.25 16.32", "H -4.00 0.81 16.89", "H -4.64 3.17 15.92", "H -6.28 2.53 15.73", "H -4.67 2.52 18.36", "H -6.31 1.90 18.18", "H -7.13 4.20 17.59", "H -5.48 4.83 17.72", "H -7.05 3.51 20.02", "H -5.40 4.13 20.14", "H -7.88 5.83 19.45", "H -6.23 6.45 19.56", "H -6.12 5.75 21.98", "H -7.77 5.14 21.88", "H -6.94 8.06 21.40", "H -8.59 7.45 21.31", "H -6.81 7.37 23.82", "H -8.46 6.76 23.74", "H -7.64 9.69 23.25", "H -9.29 9.08 23.17", "H -9.14 8.37 25.59", "H -7.50 9.00 25.67", "H -9.14 10.67 26.61", "H -10.02 10.69 25.06", "H -8.37 11.33 25.14", "O -7.60 6.10 13.64", "C -6.69 6.80 14.21", "O -5.74 7.46 13.64", "C -6.78 6.95 15.70", "C -7.35 8.34 16.03", "C -7.55 8.56 17.52", "C -8.09 9.96 17.82", "C -8.31 10.22 19.31", "C -8.84 11.62 19.60", "C -9.05 11.89 21.09", "C -9.58 13.29 21.38", "C -9.76 13.56 22.88", "C -10.30 14.95 23.19", "C -10.46 15.22 24.68", "C -11.00 16.62 24.98", "H -7.43 6.15 16.10", "H -5.78 6.83 16.13", "H -6.68 9.11 15.61", "H -8.32 8.47 15.51", "H -6.59 8.42 18.05", "H -8.23 7.80 17.93", "H -9.04 10.09 17.27", "H -7.41 10.71 17.41", "H -9.01 9.46 19.73", "H -7.36 10.07 19.85", "H -9.80 11.77 19.07", "H -8.15 12.37 19.18", "H -8.09 11.74 21.62", "H -9.74 11.14 21.51", "H -8.89 14.04 20.96", "H -10.54 13.44 20.86", "H -8.80 13.41 23.39", "H -10.45 12.80 23.30", "H -9.62 15.71 22.75", "H -11.27 15.10 22.68", "H -11.14 14.46 25.11", "H -9.49 15.07 25.18", "H -11.09 16.80 26.06", "H -11.99 16.77 24.53", "H -10.33 17.39 24.56", "H -2.76 -1.08 13.74", "H -0.32 0.75 13.85", "H -5.47 2.66 13.52"]}, "run_times": ["rev-vdW-DF2 relaxation of a molecule in VASP, with the learned potential PET-MAD-S choosing the steps, 2 runs (41 atoms): 335 to 336 s each on 32 vCPUs (AMD EPYC).", "single points of a molecule in VASP, in rev-vdW-DF2, optB88-vdW, BEEF-vdW (41 atoms): 373 s on 32 vCPUs (AMD EPYC).", "single points of a molecule in VASP, in r²SCAN+rVV10 (41 atoms): 443 s on 32 vCPUs (AMD EPYC).", "search over packings with the learned potential PET-MAD-S and D3, 12 runs (94 to 219 atoms): 839 to 2,900 s each on 32 vCPUs (AMD EPYC, Intel Xeon).", "rev-vdW-DF2 relaxation in VASP, with the learned potential PET-MAD-S choosing the steps, 15 runs (72 to 219 atoms): 570 to 5,024 s each on 32 vCPUs (AMD EPYC, Intel Xeon).", "single points in VASP, in rev-vdW-DF2, optB88-vdW, BEEF-vdW, 5 runs (72 to 219 atoms): 690 to 2,676 s each on 32 vCPUs (AMD EPYC, Intel Xeon).", "single points in VASP, in r²SCAN+rVV10, 6 runs (48 to 219 atoms): 721 to 2,562 s each on 32 vCPUs (AMD EPYC, Intel Xeon).", "single points in VASP, in rev-vdW-DF2, with spin, 3 runs (89 to 219 atoms): 458 to 2,290 s each on 32 vCPUs (AMD EPYC).", "search over packings with the learned potential PET-MAD-S and D3, 6 runs (59 to 89 atoms): 228 to 568 s each on 16 vCPUs (AMD EPYC, Intel Xeon).", "rev-vdW-DF2 relaxation in VASP, with the learned potential PET-MAD-S choosing the steps, 3 runs (48 atoms): 710 to 1,303 s each on 16 vCPUs (AMD EPYC).", "single points in VASP, in rev-vdW-DF2, optB88-vdW, BEEF-vdW (48 atoms): 1,106 s on 16 vCPUs (AMD EPYC)."]}